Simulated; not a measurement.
{"property": "energy of a planar fault", "host": "BN", "host_structure": "zinc-blende", "fault": "antiphase boundary on (1 1 0)", "condition": "2×10²⁰ free holes per cm³", "series": ["The antiphase boundary on (1 1 0) in zinc-blende BN, by free carriers"], "definition": "The energy is the excess over the perfect crystal, for each unit of the fault's area. The two elements change places across the boundary, so that as built like atoms bond, as many of each. As it relaxed, its two sides moved 0.2 Å sideways from the ideal structure's. The carriers have a uniform background of opposite charge in place of dopants, in the neutral crystal's lattice. The smearing weakens their binding, and a deep level can draw only on the carriers of this short cell.", "method": "r²SCAN, with plane waves and PAW, in a periodic cell of 92 atoms with no vacuum, and two boundaries in its 59 Å. Its structure was searched for in the unstrained neutral crystal. The learned potential PET-MAD relaxed 4 shaken starts, and 4 in cells doubled in the plane. r²SCAN relaxed the ideal structure, the potential's lowest and a shake of the best, with the atoms and the cell's third vector free. No atom was added or removed. The best was then shaken and relaxed again with the free carriers, so a quite different form that this favours would be missed. The plane waves faded out smoothly about a cutoff of 510 eV, with Gaussian smearing of 0.1 eV, and energies are taken to zero width. It was relaxed on 20×14×1 k-points, and its energy is on 40×28×2. The DFT code's search for lower electronic states ran on each final structure, and included magnetic ones. HSE06, PBEsol and LDA repeated it as single points on r²SCAN's structures, at 480, 480 and 480 eV. The structures were scaled by 0.999 for PBEsol and 0.992 for LDA, which brings the pure host to that functional's own volume. HSE06 took the coarser mesh, and its energies add r²SCAN's change from that to the finer one. There is no spin–orbit coupling, and no vibration or temperature. Neighbours are listed out to 1.91 Å, or to 1.22 times the nearest one's distance if that is more.", "known_errors": "Boundaries of this sort haven't been checked against measurements. Cells half as long again moved 14 faults' energies by 1.2 mJ/m² (0.5%) on average, and at most by 9 (2.5%). A search with about three times the starts changed none of 19 boundaries drawn at random. The effect of strain or of carriers hasn't been checked against measurements.", "fault_energy_mJ_per_m2": {"r2SCAN": 6060, "HSE06": 5997, "PBEsol": 5714, "LDA": 5875}, "agreement": "The methods agree on the sign. They span 346, or 6% of their mean size.", "at_the_fault_r2SCAN": {"energy_for_each_cell_of_the_plane_meV": 3485.0, "area_of_that_cell_ang2": 9.21, "on_the_coarser_mesh_mJ_per_m2": 6060, "expansion_along_the_normal_ang": 0.067, "nearest_inequivalent_atoms": [{"element": "B", "height_ang": -4.5, "neighbours_ang": "3 N at 1.562, 1 N at 1.576", "bader_charge_e": 2.26}, {"element": "N", "height_ang": -4.5, "neighbours_ang": "3 B at 1.561, 1 B at 1.564", "bader_charge_e": -2.26}, {"element": "B", "height_ang": -3.23, "neighbours_ang": "1 N at 1.553, 3 N at 1.561", "bader_charge_e": 2.27}, {"element": "N", "height_ang": -3.21, "neighbours_ang": "3 B at 1.563, 1 B at 1.576", "bader_charge_e": -2.25}, {"element": "N", "height_ang": -1.97, "neighbours_ang": "2 B at 1.551, 2 B at 1.556", "bader_charge_e": -2.26}, {"element": "B", "height_ang": -1.94, "neighbours_ang": "2 N at 1.556, 1 N at 1.566, 1 N at 1.591", "bader_charge_e": 2.26}, {"element": "B", "height_ang": -0.67, "neighbours_ang": "1 N at 1.549, 2 N at 1.577, 1 B at 1.688", "bader_charge_e": 1.53}, {"element": "N", "height_ang": -0.66, "neighbours_ang": "1 N at 1.519, 2 B at 1.577, 1 B at 1.591", "bader_charge_e": -1.52}]}, "perfect_crystal_r2SCAN": {"space_group": "F-43m (216)", "unstrained_cell_to_which_the_indices_refer": {"a_ang": 3.61, "b_ang": 3.61, "c_ang": 3.61, "alpha": 90.0, "beta": 90.0, "gamma": 90.0}, "bulk_modulus_at_fixed_shape_and_sites_GPa": 391, "unstrained_gap_eV": 5.0, "atoms": [{"element": "B", "neighbours_ang": "4 N at 1.563", "bader_charge_e": 2.26}, {"element": "N", "neighbours_ang": "4 B at 1.563", "bader_charge_e": -2.26}]}, "structure_r2SCAN": {"space_group": "Pmma (51)", "cell_ang": [[2.552, 0.0, 0.0], [0.0, 3.61, 0.0], [0.0, 0.0, 58.839]], "atoms_ang": ["B 1.276 1.925 0.572", "N 0.000 2.828 0.573", "B 0.000 0.120 1.848", "N 1.276 1.022 1.849", "B 1.276 1.925 3.124", "N 0.000 2.827 3.126", "B 0.000 0.119 4.400", "N 1.276 1.022 4.402", "B 1.276 1.923 5.675", "N 0.000 2.826 5.679", "B 0.000 0.118 6.952", "N 1.276 1.020 6.954", "B 1.276 1.921 8.226", "N 0.000 2.823 8.233", "B 0.000 0.117 9.505", "N 1.276 1.018 9.503", "B 1.276 1.918 10.774", "N 0.000 2.819 10.793", "B 0.000 0.126 12.062", "N 1.276 1.016 12.038", "B 1.276 1.863 13.334", "N 0.000 2.790 13.342", "N 0.000 -0.085 14.671", "B 1.276 0.842 14.678", "N 1.276 1.690 15.974", "B 0.000 2.579 15.950", "N 0.000 -0.114 17.219", "B 1.276 0.787 17.238", "N 1.276 1.687 18.509", "B 0.000 2.588 18.507", "N 0.000 -0.118 19.780", "B 1.276 0.784 19.787", "N 1.276 1.685 21.059", "B 0.000 2.587 21.061", "N 0.000 -0.120 22.334", "B 1.276 0.782 22.337", "N 1.276 1.684 23.611", "B 0.000 2.586 23.613", "N 0.000 -0.122 24.887", "B 1.276 0.781 24.889", "N 1.276 1.683 26.164", "B 0.000 2.585 26.164", "N 0.000 -0.122 27.440", "B 1.276 0.780 27.440", "N 1.276 1.682 28.716", "B 0.000 2.585 28.716", "N 0.000 -0.122 29.993", "B 1.276 0.780 29.992", "N 1.276 1.683 31.269", "B 0.000 2.585 31.268", "N 0.000 -0.122 32.545", "B 1.276 0.781 32.543", "N 1.276 1.684 33.821", "B 0.000 2.586 33.820", "N 0.000 -0.120 35.098", "B 1.276 0.782 35.095", "N 1.276 1.685 36.373", "B 0.000 2.587 36.372", "N 0.000 -0.118 37.652", "B 1.276 0.784 37.646", "N 1.276 1.687 38.923", "B 0.000 2.588 38.925", "N 0.000 -0.114 40.213", "B 1.276 0.787 40.194", "N 1.276 1.690 41.458", "B 0.000 2.579 41.482", "N 0.000 -0.085 42.761", "B 1.276 0.842 42.754", "B 1.276 1.863 44.098", "N 0.000 2.790 44.091", "B 0.000 0.126 45.370", "N 1.276 1.016 45.394", "B 1.276 1.918 46.658", "N 0.000 2.819 46.639", "B 0.000 0.117 47.927", "N 1.276 1.018 47.929", "B 1.276 1.921 49.206", "N 0.000 2.823 49.200", "B 0.000 0.118 50.480", "N 1.276 1.020 50.479", "B 1.276 1.923 51.757", "N 0.000 2.826 51.754", "B 0.000 0.119 53.032", "N 1.276 1.022 53.031", "B 1.276 1.925 54.308", "N 0.000 2.827 54.307", "B 0.000 0.120 55.584", "N 1.276 1.022 55.583", "B 1.276 1.925 56.860", "N 0.000 2.828 56.859", "B 0.000 0.120 58.136", "N 1.276 1.023 58.136"]}, "notes_on_the_results": {"doubts": ["In HSE06 the DFT code warned of excitonic_instability. That is a numerical caution on a cell with little or no gap, and not a finding."]}, "run_times": ["r²SCAN relaxation of the perfect crystal, in the DFT code (2 atoms): 6 s on 8 vCPUs (AMD EPYC).", "a search of a boundary's structures on the learned potential PET-MAD (92 atoms): 95 s on 16 vCPUs (AMD EPYC).", "r²SCAN relaxation of a fault, with single points of it and of the perfect crystal, in the DFT code (92 atoms): 1,426 s on 16 vCPUs (AMD EPYC).", "r²SCAN relaxation of a fault under its strain or carriers, with single points of it and of the perfect crystal, in the DFT code, in which at least one calculation stopped for want of memory (92 atoms): 9,269 s on 16 vCPUs (Intel Xeon).", "HSE06 single points on r²SCAN's structures, in the DFT code (92 atoms): 1,028 s on 32 vCPUs (AMD EPYC).", "PBEsol search for the perfect crystal's volume, in the DFT code (2 atoms): 4 s on 8 vCPUs (AMD EPYC).", "PBEsol single points on r²SCAN's structures, in the DFT code (92 atoms): 118 s on 32 vCPUs (AMD EPYC).", "PBEsol single points on r²SCAN's structures, in the DFT code (92 atoms): 308 s on 16 vCPUs (AMD EPYC).", "LDA search for the perfect crystal's volume, in the DFT code (2 atoms): 3 s on 8 vCPUs (AMD EPYC).", "LDA single points on r²SCAN's structures, in the DFT code, 2 runs (92 atoms): 113 to 201 s each on 32 vCPUs (AMD EPYC, Intel Xeon)."]}